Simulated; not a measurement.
{"formula": "VAt2", "space_group": "P-3m1", "property": "effective masses", "method": {"name": "r²SCAN+rVV10 without spin–orbit coupling or phonons, as the bare bands' conductivity masses, averaged over each edge's carriers at 300 K", "program": "The DFT code and BoltzTraP2 26.3.1"}, "notes": ["A carrier's mass is the harmonic mean over directions.", "The distance to the next band is the least at one k-point, among the states within 0.1 eV of the edge.", "The masses are averaged over magnetic domains.", "Spin–orbit coupling on its heavy atoms can change the masses markedly.", "The moments are held in their order, which a real crystal may have lost at 300 K. Another order, even of nearly the same energy, can halve or double a heavy mass.", "The magnetic cell is 4 times as large as the crystal's primitive cell. That folds the bands, so the next band can be the same one, brought from another wavevector.", "The remaining notes are on the crystal's structure and ground state.", "Nearly all the compounds of At from which the hull is built are copies of like elements' compounds, so a missing competing phase is likelier than usual.", "Spin–orbit coupling, left out unless a result names it, is strong in At. In our r²SCAN tests it raised four astatides' formation energies by 0.2 eV per At atom, lowered KAtF₄'s by as much, and narrowed the astatides' gaps by up to 0.9 eV.", "Without a U, the gap in r²SCAN+rVV10 of a compound with moments on an open d shell can be several times too narrow.", "With spin–orbit coupling a gap in r²SCAN+rVV10 is usually too narrow, so it needn't be nearer the real one than the gap without.", "r²SCAN+rVV10 can choose the wrong magnetic order, or give one to a crystal that really has none."], "caution": "Some of these results are doubtful; see the notes after them.", "structure": {"cell": {"a": 4.177, "c": 6.929}, "sites": [["V", "1a", 0, 0, 0], ["At", "2d", "1/3", "2/3", 0.2427]], "relaxed_in": "r²SCAN+rVV10", "starting_structure": "a guess, made by putting other elements into another crystal's structure, with its cell estimated from like compounds, by learned potentials and a fit to DFT's volumes"}, "values": {"electron_mass_mₑ": 2.0, "electron_masses_by_direction_mₑ": {"in the ab plane": 1.4, "along c": 11}, "electron_density_of_states_mass_mₑ": 5.4, "effective_density_of_conduction_states_at_300_K_per_cm3": 3.2e+20, "distance_to_the_next_conduction_band_of_its_spin_eV": 0.02, "hole_mass_mₑ": 6.4, "hole_masses_by_direction_mₑ": {"in the ab plane": 5.5, "along c": 9.7}, "hole_density_of_states_mass_mₑ": 6.0, "effective_density_of_valence_states_at_300_K_per_cm3": 3.7e+20, "distance_to_the_next_valence_band_of_its_spin_eV": 0.01}, "ground_state": {"method": "r²SCAN+rVV10", "program": "dft", "energy_above_hull_meV_per_atom": 0, "magnetic_order": "antiferromagnetic", "kind_of_order_is_decided_in_this_method": false}, "notes_on_the_results": {"notes": ["The gap of these bands, 1.99 eV, is well under HSE06's, 3.37, but HSE06 can overstate the gaps of such compounds, so either may be the nearer.", "The remaining notes are on the crystal's structure and ground state.", "In its magnetic order, a distortion strains the crystal by up to 0.6% and shifts atoms by up to 0.03 Å, which is averaged out in the structure that is given."], "on_the_method": {"known_error": "We have no test on magnets or on bands as narrow as its holes', whose masses depend strongly on the functional, and whose real carriers often hop as small polarons."}}, "run_times": {"this_property": ["r²SCAN+rVV10 single point with band energies, 6 runs (12 atoms, 144 k-points, spin-polarised): from 79 s (bands at 40 k-points) to 5.6 min (bands at 320 k-points) on 16 vCPUs, summing to 18 min.", "BoltzTraP2, band interpolation and Boltzmann transport (12 atoms, 20 bands, 548 irreducible k-points): 11 s on 4 vCPUs (AMD EPYC).", "Together these used 4.8 vCPU-hours."]}}